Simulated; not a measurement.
{"formula": "LaRh3Si7", "space_group": "R-3c", "property": "orbital make-up of the electronic states", "method": {"name": "r²SCAN, with Löwdin's projections of the states", "program": "our DFT code", "known_error": "In our tests on 61 crystals, our DFT code and VASP agreed within 0.05 eV on a centre and 1 point on a share nine times in ten, but another choice of orbitals often changes a share by 10 to 60% of itself, and typically moves a centre by 0.1 eV, or by 0.3 for an early metal's d and 0.7 for a metal's p."}, "notes": ["Our DFT code projects the states on free atoms' orbitals, made orthogonal by Löwdin's method, and our own script averages over energy, so counts and shares are approximate.", "A shell's centre is the mean energy of the middle 80% of its filled states, over all its element's atoms, and its marks are the means around their 10% and 90% points. Its count includes its share of the bonds, so a formally empty shell has one too.", "Energies are from the Fermi level, and states are counted down to −12 eV, or −17 for La 5d and Si 3p. A shell may have gaps between its marks, so its centre is a mean and needn't be a level. Weight in a distant band can pull a mark far out, and the centre too.", "Densities of states are of both spins, and are converged to about 5%, except beside narrow peaks and in dips. Those at the Fermi level are averaged over about 0.1 eV, so beside a steep edge they take in its tail.", "The rest of the states lies in shells that aren't named, such as most elements' outer s, or in no orbital, as between the atoms. Most metals' empty p shells aren't projected on, so their neighbours' counts and shares take in part of that weight.", "The d shell of La is wide enough to take in part of the neighbours' states, so its weight in the filled states and at the Fermi level can be too high.", "The f shell of La is empty in the free atom, so its count is mixed in from other states, and its weight in the filled states and at the Fermi level depends much on the projection."], "caution": "The crystal's structure or ground state is in some doubt; see the notes after the results.", "values": {"filled_shells": {"La 5d": {"electrons_per_atom": 2.3, "centre_eV": -4.12, "lower_mark_eV": -9.2, "upper_mark_eV": -1.3}, "La 4f": {"electrons_per_atom": 0.2, "centre_eV": -2.79, "lower_mark_eV": -6.3, "upper_mark_eV": -0.7}, "Rh 4d": {"electrons_per_atom": 8.3, "centre_eV": -4.05, "lower_mark_eV": -6.5, "upper_mark_eV": -2.3}, "Si 3p": {"electrons_per_atom": 2.6, "centre_eV": -4.75, "lower_mark_eV": -9.8, "upper_mark_eV": -1.5}}, "states_at_the_fermi_level_per_eV_per_atom": 0.093, "mean_states_per_eV_per_atom_in_ranges_from_the_fermi_level": {"−1.5 to 0 eV": 0.22, "−0.3 to 0 eV": 0.068, "0 to 0.3 eV": 0.21, "0 to 1.5 eV": 0.4}, "shares_at_the_fermi_level_percent": {"Si 3p": 44, "Rh 4d": 25, "La 5d": 6, "La 4f": 2, "the rest": 22}, "states_at_the_fermi_level_per_eV_per_atom_of_its_element": {"La 5d": 0.061, "La 4f": 0.024, "Rh 4d": 0.085, "Si 3p": 0.065}}, "structure": {"cell": {"a": 7.688, "c": 20.161}, "sites": [["La", "6b", 0, 0, 0], ["Rh", "18e", 0.3168, 0, 0.25], ["Si", "6a", 0, 0, 0.25], ["Si", "36f", 0.0103, 0.1988, 0.1381]], "relaxed_in": "r²SCAN", "starting_structure": "a guess, made by putting other elements into a known structure and scaling its cell"}, "ground_state": {"method": "r²SCAN", "program": "our DFT code", "energy_above_hull_meV_per_atom": 48, "magnetic_order": "none"}, "notes_on_the_results": {"notes": ["Within 1.5 eV of the Fermi level the density of states, per eV and atom and averaged over about 0.1 eV, is highest (0.60) at the upper end of that range. Within 1.5 eV of the Fermi level it is lowest (0.067) at −0.25 eV.", "The remaining notes are on the crystal's structure and ground state.", "The ground state's bands, in r²SCAN, touch or overlap only slightly, and that functional can close a real gap."]}, "run_times": {"this_property": ["Our DFT code, r²SCAN single point with density of states (22 atoms, 6×6×6 k-mesh, 11×11×11 k-mesh for the density of states): 65 s on 16 vCPUs (Intel Xeon)."]}}